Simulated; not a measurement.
{"property": "segregation of a dopant, solute or vacancy to a planar fault", "host": "Rh", "host_structure": "fcc", "fault": "top of the slip by 1/6[1 1 -2] on (1 1 1)", "guest": "Re on a site of Rh", "series": ["Guests on sites of Rh at the top of the slip by 1/6[1 1 -2] on (1 1 1) in fcc Rh"], "definition": "A segregation energy is that of the cell with the guest at a site, less that with it at the reference, 9.9 Å from the fault's middle. A negative one means that the fault binds the guest. The crystal has slipped by 0.56 of the vector, where its energy is highest, so a negative one lowers the barrier to slip.", "method": "r²SCAN, with plane waves and PAW, in a fixed periodic cell of 120 sites, in which the faults lie 22 Å apart and the guest 9.3 Å from its images. The learned potential PET-MAD, which knows no charge, relaxed 15 starts, with the guest or its neighbours pushed off each site. r²SCAN relaxed every atom, from each ideal site, keeping each start's symmetry, with each atomic plane's centre held sideways. The plane waves faded out smoothly about a cutoff of 450 eV, with Gaussian smearing of 0.2 eV, and energies are taken to zero width. It was relaxed on 4×4×1 k-points, and its energy is on 7×7×2. The DFT code's search for lower electronic states ran on each final structure, on the coarser mesh, and included magnetic ones. PBEsol and RPBE repeated the main sites as single points on r²SCAN's structures, at 360 and 360 eV. The structures were scaled by 0.995 for PBEsol and 1.014 for RPBE, which brings the pure host to that functional's own volume. There is no spin–orbit coupling, and no vibration or temperature. Neighbours are listed out to 3.28 Å, or to 1.22 times the nearest one's distance if that is more.", "known_errors": "These segregation energies haven't been checked against measurements. Wider or longer cells, or denser k-meshes, moved the energies of ten substitutional solutes in nonmagnetic elemental metals by 0.005 eV (5%) on average, and at most by 0.02. Larger cells weren't tried in compounds. A search with three times the starts and no symmetry changed one of 13 cases drawn at random, none of them an interstitial, by over 0.01 eV. That was Ni in TiN, by 0.06, which can leave its site in several directions. A metal's expansion is an estimate, corrected by the finer mesh's stress and a guessed stiffness, and can differ by 0.05 Å from its relaxed structure's.", "segregation_energy_on_the_site_nearest_the_fault's_middle_eV": {"r2SCAN": 0.102, "PBEsol": 0.1, "RPBE": 0.1}, "agreement": "The methods agree on the sign. They span 0.002, or 2% of their mean size.", "lowest_site_near_the_fault": {"height_ang": -3.32, "segregation_energy_eV": {"r2SCAN": -0.106, "PBEsol": -0.106, "RPBE": -0.097}}, "sites": [{"height_ang": -1.14, "segregation_energy_eV": {"r2SCAN": 0.102, "PBEsol": 0.1, "RPBE": 0.1}, "r2SCAN": {"without_the_guest": {"neighbours_ang": "2 Rh at 2.649, 3 Rh at 2.680, 6 Rh at 2.688, 1 Rh at 3.193", "bader_charge_e": -0.01}, "neighbours_ang": "3 Rh at 2.622, 2 Rh at 2.638, 2 Rh at 2.646, 2 Rh at 2.673, 2 Rh at 2.687, 1 Rh at 3.189", "move_off_the_site_ang": 0.03, "bader_charge_e": 0.64, "segregation_on_the_coarser_mesh_eV": 0.084}}, {"height_ang": -3.32, "segregation_energy_eV": {"r2SCAN": -0.106, "PBEsol": -0.106, "RPBE": -0.097}, "r2SCAN": {"without_the_guest": {"neighbours_ang": "3 Rh at 2.680, 9 Rh at 2.687", "bader_charge_e": 0.01}, "neighbours_ang": "2 Rh at 2.641, 3 Rh at 2.649, 2 Rh at 2.663, 2 Rh at 2.668, 2 Rh at 2.678, 1 Rh at 2.690", "move_off_the_site_ang": 0.03, "bader_charge_e": 0.66, "segregation_on_the_coarser_mesh_eV": -0.115}}, {"height_ang": -5.52, "segregation_energy_eV": {"r2SCAN": -0.003}, "r2SCAN": {"without_the_guest": {"neighbours_ang": "12 Rh at 2.687", "bader_charge_e": 0.0}, "neighbours_ang": "12 Rh at 2.662", "move_off_the_site_ang": 0.0, "bader_charge_e": 0.65, "segregation_on_the_coarser_mesh_eV": -0.002}}, {"height_ang": -7.71, "segregation_energy_eV": {"r2SCAN": 0.012}, "r2SCAN": {"without_the_guest": {"neighbours_ang": "12 Rh at 2.688", "bader_charge_e": 0.0}, "neighbours_ang": "10 Rh at 2.662, 2 Rh at 2.665", "move_off_the_site_ang": 0.0, "bader_charge_e": 0.65, "segregation_on_the_coarser_mesh_eV": 0.015}}, {"height_ang": -9.91, "role": "the reference", "stands_at_eV": 0.0, "r2SCAN": {"without_the_guest": {"neighbours_ang": "12 Rh at 2.688", "bader_charge_e": 0.0}, "neighbours_ang": "11 Rh at 2.662, 1 Rh at 2.665", "move_off_the_site_ang": 0.0, "bader_charge_e": 0.65}}], "change_in_the_fault's_energy_for_each_percent_of_those_sites_mJ_per_m2": {"about": "It's an estimate for dilute guests spread at random, with no segregation. One part sums the energies on the 6 atomic planes of Rh nearest the fault, and is uncertain by about 1.8, from the reference alone. The other is from the fault's own stress, as each per cent changes the lattice by +0.018%, taken as alike along all axes.", "r2SCAN": -0.4, "its_parts": {"from_the_sites": -0.4, "from_the_lattice": -0.1}}, "relaxation_volume_at_the_reference_from_the_cell's_pressure_r2SCAN_ang3": 0.7, "clean_fault_r2SCAN": {"energy_mJ_per_m2": 496, "expansion_along_the_normal_ang": 0.06, "volume_for_each_site_ang3": 13.77}, "perfect_crystal_r2SCAN": {"space_group": "Fm-3m (225)", "unstrained_cell_to_which_the_indices_refer": {"a_ang": 3.801, "b_ang": 3.801, "c_ang": 3.801, "alpha": 90.0, "beta": 90.0, "gamma": 90.0}, "bulk_modulus_at_fixed_shape_and_sites_GPa": 281}, "structures_r2SCAN": {"about": "The atoms are those nearest the guest, in Å from it, with z along the fault's normal.", "cell_ang": [[8.063, -4.655, 0.0], [0.0, 9.311, 0.0], [-0.591, 1.21, 22.007]], "at_a_height_of_-1.14_ang": ["Re 0.000 0.000 0.000", "Rh -1.303 -0.752 -2.146", "Rh -0.558 1.223 2.251", "Rh 0.780 -1.094 2.253", "Rh -1.301 -2.295 0.005", "Rh -2.638 0.023 0.005", "Rh 1.351 -0.752 -2.146", "Rh 0.024 1.548 -2.148", "Rh 1.360 -2.302 0.002", "Rh -1.315 2.329 0.000", "Rh 1.358 2.319 0.012", "Rh 2.687 0.018 0.012", "Rh -1.919 -1.107 2.294", "Rh 2.125 1.228 2.306", "Rh 0.022 -3.104 -2.184", "Rh -2.679 1.573 -2.185", "Rh 2.720 1.571 -2.173", "Rh -0.573 -3.438 2.292", "Rh -3.264 1.223 2.293", "Rh 0.776 3.553 2.292", "Rh 3.464 -1.105 2.291", "Rh -0.567 -0.326 4.465", "Rh -4.002 -2.310 0.013", "Rh -2.665 -3.087 -2.176", "Rh -1.320 0.788 -4.363", "Rh 0.022 -1.537 -4.363", "Rh 2.112 -3.429 2.284", "Rh -1.914 3.546 2.284", "Rh 1.365 0.789 -4.361", "Rh 0.021 -4.641 0.010"], "at_the_reference": ["Re 0.000 0.000 0.000", "Rh 1.330 2.304 0.000", "Rh -1.331 -2.305 0.001", "Rh 1.331 -0.769 -2.174", "Rh 2.662 0.000 0.002", "Rh 1.331 -2.305 0.001", "Rh -2.662 0.000 0.000", "Rh -1.331 -0.769 -2.174", "Rh -1.332 2.305 -0.001", "Rh -1.331 0.768 2.175", "Rh 0.000 1.537 -2.175", "Rh 0.000 -1.537 2.175", "Rh 1.331 0.769 2.177", "Rh 2.697 1.557 -2.199", "Rh 0.000 -3.113 -2.199", "Rh 0.000 3.113 2.200", "Rh -2.697 -1.557 2.200", "Rh 2.697 -1.557 2.201", "Rh -2.697 1.557 -2.200", "Rh 1.342 0.775 -4.386", "Rh 0.000 -1.550 -4.386", "Rh -0.001 1.550 4.388", "Rh -1.343 -0.775 4.387", "Rh -1.343 0.775 -4.387", "Rh 2.688 3.102 2.194", "Rh 4.030 -0.777 -2.193", "Rh -2.688 -3.102 -2.193", "Rh -1.343 3.879 -2.193", "Rh 1.342 -0.775 4.389", "Rh 2.687 -3.103 -2.193"]}, "run_times": ["r²SCAN relaxation of the perfect crystal, in the DFT code (1 atoms): 13 s on 8 vCPUs (AMD EPYC).", "r²SCAN single points of the perfect crystal, in the DFT code (10 atoms): 175 s on 8 vCPUs (AMD EPYC).", "r²SCAN relaxations and single points along a slip, in the DFT code, 2 runs (10 atoms): 179 to 1,861 s each on 16 vCPUs (AMD EPYC).", "a search of a guest's sites and forms on the learned potential PET-MAD (120 atoms): 37 s on 16 vCPUs (AMD EPYC).", "r²SCAN runs of the wide cell without a guest, in the DFT code, 2 runs (120 atoms): 175 to 1,125 s each on 16 vCPUs (AMD EPYC).", "r²SCAN relaxation and single point of a guest at one site, in the DFT code, 5 runs (120 atoms): 5,352 to 7,732 s each on 16 vCPUs (Intel Xeon).", "PBEsol search for the perfect crystal's volume, in the DFT code (1 atoms): 7 s on 8 vCPUs (AMD EPYC).", "PBEsol single points on r²SCAN's structures, in the DFT code, 3 runs (120 atoms): 969 to 3,168 s each on 16 vCPUs (AMD EPYC, Intel Xeon).", "RPBE search for the perfect crystal's volume, in the DFT code (1 atoms): 8 s on 8 vCPUs (AMD EPYC).", "RPBE single points on r²SCAN's structures, in the DFT code, 3 runs (120 atoms): 892 to 937 s each on 16 vCPUs (AMD EPYC, Intel Xeon)."]}